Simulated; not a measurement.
{"material": "P6₃/mmc MnTe(0001) on Cmc2₁ Ag₅SbS₄(110)", "family": "junctions of semiconductors and insulators", "design": {"substrate": "Ag5SbS4", "film": "MnTe", "fit": 1}, "method": "One abrupt interface between two stoichiometric slabs in vacuum, at 0 K, with the film strained to the substrate. Indices are on the axes of each space group's standard setting. Each crystal was relaxed beforehand in r²SCAN+rVV10 in VASP. The learned potential PET-MAD ranked its faces and endings, and with D3 chose the arrangement, and but for magnetic metals and some other magnets set the film's thinning and inner displacements and each slab's far face, which DFT holds as they are. r²SCAN+rVV10 in our DFT code (PAW, 480 eV, dipole correction) relaxed up to 6 Å on each side of the interface, and the same atoms of each slab alone, for up to three pairs of endings. The values are those of the pair with the highest work of separation less the cost of its two cuts, which is the potential's less what the bare slabs gain in DFT. Band edges are those of the unstrained bulk crystals in HSE06, plus any spin–orbit shift from r²SCAN in VASP, lined up by the atoms' potentials in each slab's middle, and followed to the interface along any field there.", "check_against_measurements": {"summary": "The valence offsets were compared with published measurements on 103 pairs, whatever face was measured, and the conduction offsets on 40, many of them derived from measured gaps. They were 0.91 and 0.93 eV off (root mean square). Half of the valence offsets were within 0.38 eV, but 19 missed by over 1 eV, and the worst by 3.9 eV. Sorted afterwards, those with a face that is said to be made neutral by a partly filled plane, or with a warning of a field, did no better than predicting no change, and those with a gap of over 6 eV were about 1.2 eV off. The work and the dipole are unchecked. About a fifth of the library was added after this comparison: most of its magnets, ordered alloys and semimetals, every crystal of over 24 atoms, and those with Pr, Nd or a noble gas.", "properties": {"valence offset": {"bar": "missed, with a mean error in a change of 0.92 eV, against a bar of 0.35 and 1.76 for predicting no change", "least_change_taken_as_resolved": "0.95 eV"}, "conduction offset": {"bar": "missed, with a mean error in a change of 0.70 eV, against a bar of 0.35 and 1.42 for predicting no change", "least_change_taken_as_resolved": "0.95 eV"}}}, "warnings": ["HSE06 can miss a magnet's gap by over 1 eV. It makes those of iron(III)'s and chromium(III)'s oxides too wide, and those of manganese(II)'s compounds too narrow.", "Nothing tests how far the two crystals would react in time, or whether this interface could be grown. Other faces, endings or oxygen contents can give very different values."], "caution": "Some of these results are doubtful; see the notes after them.", "substrate": {"formula": "Ag5SbS4", "space_group": "Cmc2_1", "lattice_lengths_A": [7.787, 12.319, 8.581], "face": "(110)", "cells_in_the_ending": 1, "outer_planes_before_relaxing": "Ag, S at 0.6 Å, S at 1.1 Å, Ag at 1.8 Å (the cut goes through a plane of Ag₂, and leaves it partly filled, with Ag)", "on_the_relaxed_bare_face": "each element's outermost atom lies at a depth of 0.0 Å for S, 0.2 Å for Ag and 2.4 Å for Sb", "hse06_gap_eV": 1.48, "r2scan_rvv10_gap_without_spin_orbit_coupling_eV": 1.01, "spin_orbit_coupling_included": true, "bare_ionisation_energy_eV": 6.16, "bare_electron_affinity_eV": 4.68}, "film": {"formula": "MnTe", "space_group": "P6_3/mmc", "lattice_lengths_A": [4.113, 4.113, 6.571], "face": "(0001)", "cells_in_the_ending": 2, "outer_planes_before_relaxing": "Te, Mn₂ at 1.6 Å", "on_the_relaxed_bare_face": "each element's outermost atom lies at a depth of 0.0 Å for Te and 1.4 Å for Mn", "space_group_note": "The group is that without the spins. The cell was relaxed in a magnetic order of lower symmetry.", "note": "The lattice lengths are the unstrained crystal's, and the bare levels the strained film's.", "hse06_gap_eV": 1.07, "r2scan_rvv10_gap_without_spin_orbit_coupling_eV": 0.75, "spin_orbit_coupling_included": true, "bare_ionisation_energy_eV": 5.41, "bare_electron_affinity_eV": 4.34}, "fit": "4 cells of MnTe(0001) on 1 of Ag₅SbS₄(110), with [01-10] along [1-10], in 62.5 Å² and 136 atoms; the film is strained by +4.3% and +2.3% in the plane and −2.1% along its normal", "values": {"valence_offset_eV": 1.58, "conduction_offset_eV": 1.16, "work_of_separation_J_per_m2": 1.13, "shortest_distance_across_A": 2.5, "interface_dipole_eV": 0.82, "alignment": "a broken gap (type III), with the lower conduction edge in Ag₅SbS₄ and the higher valence edge in MnTe"}, "standard_errors": {"valence_offset_eV": 0.2, "conduction_offset_eV": 0.2, "interface_dipole_eV": 0.2}, "definitions": {"valence_offset_eV": "The film's valence edge less the substrate's.", "conduction_offset_eV": "The film's conduction edge less the substrate's.", "work_of_separation_J_per_m2": "The energy to part the interface into two relaxed slabs, with the film still strained.", "shortest_distance_across_A": "The shortest distance between an atom of the substrate and one of the film.", "interface_dipole_eV": "How far joining raises the film's levels against the substrate's, from where a common vacuum level puts them.", "standard_errors": "Rough allowances for tied endings, a field in a slab, charge in r²SCAN's bands or a semimetal's gap on the k-mesh. They aren't statistical, and leave out the method's own error."}, "search": ["the learned potential PET-MAD, with D3's dispersion, relaxed 32 placings, and has a work of separation of 1.20 J/m² for this one", "Ag₅SbS₄ ends, before relaxing and in one cell of its face, in Ag, S at 0.6 Å, S at 1.1 Å, Ag at 1.8 Å (the cut goes through a plane of Ag₂, and leaves it partly filled, with Ag)", "MnTe(0001) is made neutral by a partly filled outer plane, and ends, before relaxing and in 2 cells of its face, in Te, Mn₂ at 1.6 Å", "the potential has no spin, and was given Mg in place of Mn"], "other_endings": [], "bonding": "shortest distance across 2.50 Å (Mn–S, the film's atom first); contacts within 1.17 times their covalent radii and 0.7 Å of both atoms' shortest: Mn–S 8.0 per nm² at 2.50–2.68 Å, Te–Ag 9.6 per nm² at 2.70–2.92 Å, Mn–Ag 1.6 per nm² at 2.94 Å", "magnetism": ["bulk MnTe is antiferromagnetic, with 4.3 µB on Mn, which came lowest from 6 collinear starts in VASP's r²SCAN before it was relaxed, by 33 meV for each magnetic atom; longer and non-collinear orders weren't tried, and the real crystal's may differ", "in our DFT code's spheres, which differ from VASP's, its magnetic atoms nearest the interface have 4.3 to 4.4 µB on Mn, against 4.3 to 4.4 µB on Mn at the bare face; inside the slab they have 4.4 µB on Mn", "MnTe's cells are counted as magnetic ones, and its slab's moments needn't cancel", "MnTe's spin–orbit shifts are for one arbitrary direction of its spins", "with spins started as in the bulk, the joined cell has 19.9 µB, and its parts 20.0"], "moments_of_the_structures_atoms_bohr_magnetons": [-0.0, -0.0, -0.0, -0.0, -0.0, -0.0, -0.0, -0.0, -0.0, -0.0, -0.0, -0.0, -0.0, -0.0, -0.0, -0.0, -0.0, -0.0, -0.0, -0.0, -0.0, -0.0, -0.0, -0.0, -0.0, -0.0, -0.0, -0.0, -0.0, -0.0, -0.0, -0.0, -0.0, -0.0, -0.0, -0.0, -0.0, -0.0, -0.0, -0.0, -0.0, -0.0, -0.0, -0.0, -0.0, 0.0, -0.0, -0.0, 0.0, 0.0, 0.0, 0.0, 0.0, 0.0, 0.0, 0.0, 0.0, 0.0, 0.0, 0.0, 0.0, 0.0, 0.0, 0.0, 0.0, 0.0, 0.0, 0.0, 0.01, 0.0, 0.01, 0.0, 0.0, 0.01, 0.01, 0.01, 0.02, 0.03, 0.08, 0.02, -0.0, 4.4, 4.48, -0.02, 0.03, -4.41, -4.48, 0.01, -0.0, 4.41, 4.42, -0.0, 0.0, -4.4, -4.4, -0.0, -0.0, 4.4, 4.4, 0.0, 0.0, -4.39, -4.39, 0.01, 0.01, 4.33, 4.35, 0.03, -0.0, 4.4, 4.48, -0.02, 0.03, -4.41, -4.48, 0.01, -0.0, 4.41, 4.42, -0.0, 0.0, -4.4, -4.4, -0.0, -0.0, 4.4, 4.4, 0.0, 0.0, -4.39, -4.4, 0.0, 0.0, 4.34, 4.29, 0.04], "structure": {"cell_A": [[7.287, 0.0, 0.0], [0.0, 8.581, 0.0], [0.0, 0.0, 64.0]], "symbols": "Ag S S Ag Ag Ag Sb Ag S S S S Ag Sb Ag Ag Ag Ag S S S S Ag Ag Ag Ag Sb Ag S S S S Ag Sb Ag Ag Ag Ag S S S S Ag Ag Ag Ag Sb Ag S S S S Ag Sb Ag Ag Ag Ag S S S S Ag Ag Ag Ag Sb Ag S S S S Ag Sb Ag Ag Ag S S Ag Te Mn Mn Te Te Mn Mn Te Te Mn Mn Te Te Mn Mn Te Te Mn Mn Te Te Mn Mn Te Te Mn Mn Te Te Mn Mn Te Te Mn Mn Te Te Mn Mn Te Te Mn Mn Te Te Mn Mn Te Te Mn Mn Te Te Mn Mn Te", "substrate_atoms": 80, "positions_from_the_learned_potential_A": [[4.09, 6.18, 7.16], [1.92, 7.11, 6.93], [6.18, 5.13, 7.46], [2.86, 8.45, 8.62], [6.97, 7.24, 8.6], [1.98, 5.63, 9.0], [5.66, 3.69, 9.34], [2.18, 3.04, 10.54], [7.09, 0.34, 10.44], [4.01, 5.09, 10.55], [3.41, 0.97, 10.65], [0.25, 4.56, 10.7], [5.3, 7.21, 10.98], [1.73, 8.02, 11.7], [5.45, 1.29, 12.3], [0.45, 2.98, 12.74], [3.69, 4.24, 12.95], [6.63, 5.69, 13.06], [1.46, 0.87, 13.68], [4.86, 7.35, 13.69], [5.53, 3.06, 14.11], [1.64, 5.16, 14.13], [3.76, 1.4, 14.75], [6.7, 8.53, 14.86], [2.59, 7.24, 15.18], [5.05, 5.69, 15.57], [1.33, 3.68, 16.07], [5.16, 2.94, 16.81], [2.95, 0.31, 17.09], [7.0, 5.16, 17.18], [6.52, 0.87, 17.21], [3.27, 4.6, 17.3], [1.07, 7.24, 17.58], [4.9, 7.97, 18.32], [1.18, 1.4, 18.82], [3.64, 2.94, 19.21], [6.81, 4.24, 19.53], [2.47, 5.69, 19.64], [4.59, 0.87, 20.26], [0.7, 7.35, 20.28], [1.37, 3.06, 20.7], [4.77, 5.16, 20.71], [6.88, 1.4, 21.33], [2.54, 8.53, 21.44], [5.71, 7.24, 21.76], [0.89, 5.69, 22.15], [4.46, 3.68, 22.65], [1.0, 2.94, 23.39], [6.08, 0.31, 23.68], [2.84, 5.16, 23.76], [2.35, 0.87, 23.79], [6.4, 4.6, 23.88], [4.2, 7.24, 24.16], [0.74, 7.97, 24.9], [4.31, 1.4, 25.41], [6.77, 2.94, 25.79], [2.65, 4.24, 26.12], [5.6, 5.69, 26.22], [0.43, 0.87, 26.84], [3.83, 7.35, 26.86], [4.49, 3.06, 27.28], [0.61, 5.16, 27.29], [2.72, 1.4, 27.91], [5.43, 0.39, 27.9], [1.67, 7.21, 28.46], [4.08, 5.58, 28.64], [0.42, 3.48, 29.08], [4.17, 2.68, 30.03], [2.21, 0.21, 30.42], [6.0, 4.76, 30.31], [5.67, 0.77, 30.62], [2.35, 4.44, 30.26], [6.35, 7.11, 29.67], [4.05, 7.89, 31.85], [0.44, 0.66, 32.16], [1.2, 6.45, 31.43], [6.21, 4.55, 32.79], [3.93, 0.36, 34.09], [3.97, 4.72, 34.16], [2.08, 3.9, 32.66], [6.76, 4.61, 57.07], [1.3, 4.59, 55.08], [5.77, 6.76, 55.59], [3.95, 0.3, 53.91], [0.38, 6.74, 53.4], [1.7, 4.59, 51.88], [5.09, 6.74, 52.04], [2.79, 6.74, 50.24], [6.44, 4.59, 50.24], [1.58, 4.59, 48.63], [5.22, 6.74, 48.63], [4.01, 0.3, 47.02], [0.36, 6.74, 47.02], [1.58, 4.59, 45.41], [5.22, 6.74, 45.41], [2.79, 6.74, 43.8], [6.44, 4.59, 43.8], [1.58, 4.59, 42.2], [5.22, 6.74, 42.2], [4.01, 0.3, 40.59], [0.36, 6.74, 40.59], [1.53, 4.6, 38.87], [5.3, 6.77, 38.81], [2.81, 6.78, 37.27], [6.44, 4.64, 37.17], [1.76, 4.73, 35.5], [5.01, 6.81, 35.35], [0.28, 6.85, 33.97], [6.76, 0.32, 57.07], [1.3, 0.3, 55.08], [5.77, 2.47, 55.59], [3.95, 4.59, 53.91], [0.38, 2.45, 53.4], [1.7, 0.3, 51.88], [5.09, 2.45, 52.04], [2.79, 2.44, 50.24], [6.44, 0.3, 50.24], [1.58, 0.3, 48.63], [5.22, 2.44, 48.63], [4.01, 4.59, 47.02], [0.36, 2.44, 47.02], [1.58, 0.3, 45.41], [5.22, 2.44, 45.41], [2.79, 2.44, 43.8], [6.44, 0.3, 43.8], [1.58, 0.3, 42.2], [5.22, 2.44, 42.2], [4.01, 4.59, 40.59], [0.36, 2.44, 40.59], [1.53, 0.33, 38.85], [5.29, 2.47, 38.77], [2.81, 2.46, 37.22], [6.43, 0.31, 37.17], [1.72, 0.3, 35.46], [4.92, 2.68, 35.25], [0.28, 2.49, 34.15]], "relaxed_positions_A": [[4.09, 6.18, 7.16], [1.92, 7.11, 6.93], [6.18, 5.13, 7.46], [2.86, 8.45, 8.62], [6.97, 7.24, 8.6], [1.98, 5.63, 9.0], [5.66, 3.69, 9.34], [2.18, 3.04, 10.54], [7.09, 0.34, 10.44], [4.01, 5.09, 10.55], [3.41, 0.97, 10.65], [0.25, 4.56, 10.7], [5.3, 7.21, 10.98], [1.73, 8.02, 11.7], [5.45, 1.29, 12.3], [0.45, 2.98, 12.74], [3.69, 4.24, 12.95], [6.63, 5.69, 13.06], [1.46, 0.87, 13.68], [4.86, 7.35, 13.69], [5.53, 3.06, 14.11], [1.64, 5.16, 14.13], [3.76, 1.4, 14.75], [6.7, 8.53, 14.86], [2.59, 7.24, 15.18], [5.05, 5.69, 15.57], [1.33, 3.68, 16.07], [5.16, 2.94, 16.81], [2.95, 0.31, 17.09], [7.0, 5.16, 17.18], [6.52, 0.87, 17.21], [3.27, 4.6, 17.3], [1.07, 7.24, 17.58], [4.9, 7.97, 18.32], [1.18, 1.4, 18.82], [3.64, 2.94, 19.21], [6.81, 4.24, 19.53], [2.47, 5.69, 19.64], [4.59, 0.87, 20.26], [0.7, 7.35, 20.28], [1.37, 3.06, 20.7], [4.77, 5.16, 20.71], [6.88, 1.4, 21.33], [2.54, 8.53, 21.44], [5.71, 7.24, 21.76], [0.89, 5.69, 22.15], [4.46, 3.68, 22.65], [1.0, 2.94, 23.39], [6.08, 0.31, 23.68], [2.84, 5.16, 23.76], [2.35, 0.87, 23.79], [6.4, 4.6, 23.88], [4.2, 7.24, 24.16], [0.74, 7.97, 24.9], [4.31, 1.4, 25.41], [6.77, 2.94, 25.79], [2.65, 4.24, 26.12], [5.6, 5.69, 26.22], [0.43, 0.87, 26.84], [3.83, 7.35, 26.86], [4.49, 3.06, 27.28], [0.61, 5.16, 27.29], [2.72, 1.4, 27.91], [5.45, 0.35, 27.95], [1.65, 7.18, 28.55], [4.08, 5.57, 28.64], [0.41, 3.49, 29.11], [4.1, 2.66, 30.15], [2.2, 0.29, 30.36], [5.96, 4.72, 30.34], [5.64, 0.74, 30.63], [2.35, 4.47, 30.27], [6.35, 7.07, 29.78], [3.98, 7.87, 31.87], [0.38, 0.46, 32.19], [1.2, 6.39, 31.53], [6.19, 4.57, 32.84], [3.91, 0.37, 34.07], [4.01, 4.74, 34.25], [2.17, 3.97, 32.72], [6.77, 4.64, 56.8], [1.31, 4.62, 54.82], [5.78, 6.79, 55.33], [3.96, 0.33, 53.65], [0.39, 6.77, 53.14], [1.71, 4.62, 51.61], [5.1, 6.77, 51.78], [2.8, 6.76, 49.97], [6.44, 4.62, 49.97], [1.59, 4.62, 48.36], [5.23, 6.76, 48.36], [4.02, 0.33, 46.76], [0.37, 6.76, 46.76], [1.59, 4.62, 45.15], [5.23, 6.76, 45.15], [2.8, 6.76, 43.54], [6.44, 4.62, 43.54], [1.59, 4.62, 41.93], [5.23, 6.76, 41.93], [4.02, 0.33, 40.32], [0.37, 6.76, 40.32], [1.56, 4.61, 38.75], [5.27, 6.79, 38.69], [2.79, 6.81, 37.18], [6.45, 4.67, 37.11], [1.73, 4.66, 35.55], [4.99, 6.86, 35.37], [0.31, 6.83, 34.05], [6.77, 0.35, 56.8], [1.31, 0.33, 54.82], [5.78, 2.5, 55.33], [3.96, 4.62, 53.65], [0.39, 2.48, 53.14], [1.71, 0.33, 51.61], [5.1, 2.48, 51.78], [2.8, 2.47, 49.97], [6.44, 0.33, 49.97], [1.59, 0.33, 48.36], [5.23, 2.47, 48.36], [4.02, 4.62, 46.76], [0.37, 2.47, 46.76], [1.59, 0.33, 45.15], [5.23, 2.47, 45.15], [2.8, 2.47, 43.54], [6.44, 0.33, 43.54], [1.59, 0.33, 41.93], [5.23, 2.47, 41.93], [4.02, 4.62, 40.32], [0.37, 2.47, 40.32], [1.54, 0.33, 38.74], [5.27, 2.47, 38.68], [2.82, 2.46, 37.12], [6.41, 0.34, 37.07], [1.68, 0.35, 35.48], [5.06, 2.76, 35.37], [0.31, 2.46, 34.05]], "largest_force_eV_per_A": 0.069}, "notes_on_the_results": {"warnings": ["Ag₅SbS₄'s bare levels, and so the dipole, are those of its partly filled plane, and may be far from a real surface's. So may the line-up, where the crystals hardly bond.", "The slab of MnTe carries a field, by which its levels are put 0.14 eV higher at the interface than in its middle. The values are less sure for that.", "MnTe's bare levels, and so the dipole, are those of its partly filled plane, and may be far from a real surface's. So may the line-up, where the crystals hardly bond.", "In r²SCAN's narrower gaps the two crystals' bands overlap, so charge that passes between them may make the offsets too small.", "The joined cell has rearranged, moving an atom of Ag in Ag₅SbS₄ by 4.8 Å, and another search could end elsewhere.", "The crystals have begun to react or mix, and the values include that. These atoms have lost at least half of their shortest bonds to their own crystal, and are bonded to the other: 2 S of Ag₅SbS₄ (from Ag to Mn)."]}, "run_times": ["structure search with the learned potential PET-MAD and D3 (136 atoms): 472 s on 16 vCPUs (AMD EPYC).", "r²SCAN+rVV10 potentials and edges of a bulk crystal in our DFT code, 2 runs (4 to 20 atoms): 6 to 12 s each on 16 vCPUs (AMD EPYC).", "HSE06 band edges of a bulk crystal in our DFT code (20 atoms): 11 s on 60 vCPUs (AMD EPYC).", "HSE06 band edges of a bulk crystal in our DFT code (4 atoms): 14 s on 16 vCPUs (AMD EPYC).", "r²SCAN+rVV10 relaxation of a slab in our DFT code, 3 runs (56 to 136 atoms): 51 to 2,127 s each on 16 vCPUs (AMD EPYC).", "r²SCAN+rVV10 single point of a slab in our DFT code (136 atoms): 855 s on 60 vCPUs (Intel Xeon).", "r²SCAN+rVV10 single point of a slab in our DFT code, 2 runs (56 to 80 atoms): 128 to 138 s each on 16 vCPUs (AMD EPYC)."]}